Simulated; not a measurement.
{"formula": "Ce4PaO10", "space_group": "I4/mmm", "property": "Bader charges", "method": {"name": "r²SCAN, with Bader's analysis of the density", "program": "our DFT code", "known_error": "In our tests on over 100 crystals, our DFT code's and VASP's mean charges of an element differed by 0.01 e in the median, and by about 0.3 e at most, in perchlorates, where our DFT code's match a calculation with all the electrons."}, "notes": ["A Bader charge is not an oxidation state: in a salt it's usually smaller, and in an alloy it also counts how the atoms share the space.", "Our own script averages the atoms' charges, and gives any maximum of the density on a bond between two like atoms of a non-metal or metalloid to those atoms.", "Electrons between the atoms, as in an electride, count as an atom's unless the density has a maximum there.", "The values leave out spin–orbit coupling.", "The remaining notes are on the crystal's structure and ground state.", "Few compounds of Pa have been made, so a missing competing phase is likelier than usual.", "r²SCAN leaves the 4f electron of trivalent Ce at the Fermi level, which can make an insulator a metal. A partly filled 4f shell has several states in r²SCAN, and a calculation can end in one that is up to 0.1 eV per atom above the lowest.", "Without a U, r²SCAN can turn an insulating oxide or halide with moments into a metal.", "r²SCAN can give a metal moments that are too large, or that the real one lacks, and can choose the wrong order."], "caution": "The crystal's structure or ground state is in some doubt; see the notes after the results.", "values": {"mean_charges_e": {"Ce": 2.36, "Pa": 2.97, "O": -1.24}, "mean_basin_volumes_Å3": {"Ce": 15.3, "Pa": 15.2, "O": 12.6}}, "structure": {"cell": {"a": 3.848, "c": 27.384}, "sites": [["Ce", "4e", 0, 0, 0.2007], ["Ce", "4e", 0, 0, 0.3972], ["Pa", "2a", 0, 0, 0], ["O", "4d", 0, 0.5, 0.25], ["O", "8g", 0, 0.5, 0.0467], ["O", "8g", 0, 0.5, 0.1497]], "relaxed_in": "r²SCAN", "starting_structure": "a guess, made by putting other elements into another crystal's structure, and relaxing or resizing it with learned potentials"}, "ground_state": {"method": "r²SCAN", "program": "our DFT code", "energy_above_hull_meV_per_atom": 15, "magnetic_order": "ferromagnetic", "kind_of_order_is_decided_in_this_method": false}, "notes_on_the_results": {"notes": ["The remaining notes are on the crystal's structure and ground state.", "The crystal lies 15 meV per atom above another structure of this formula, one built by analogy in space group C2/m.", "The magnetic order is undecided, since the lowest states are too close to rank with confidence.", "The ground state's Fermi level lies about 0.2 eV above a gap of about 2.3 eV, with 1 electron between them for every 15 atoms.", "Spin–orbit coupling takes the ground state's density of states at the Fermi level from 0.60 to 0.80 per eV per atom. So large a change may come from a sharp peak, and is then unreliable."]}, "run_times": {"this_property": ["Our DFT code, r²SCAN single point with Bader charges (15 atoms, 484 k-points, spin-polarised): 3.2 min on 16 vCPUs (Intel Xeon)."]}}